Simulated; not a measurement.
{"formula": "FrBaSbS4", "space_group": "P2_1/m", "property": "orbital make-up of the electronic states", "method": {"name": "r²SCAN+rVV10, with Löwdin's projections of the states", "program": "our DFT code", "known_error": "In our tests on 61 crystals, our DFT code and VASP agreed within 0.05 eV on a centre and 1 point on a share nine times in ten, but another choice of orbitals often changes a share by 10 to 60% of itself, and typically moves a centre by 0.1 eV, or by 0.3 for an early metal's d and 0.7 for a metal's p."}, "notes": ["Our DFT code projects the states on free atoms' orbitals, made orthogonal by Löwdin's method, and our own script averages over energy, so counts and shares are approximate.", "A shell's centre is the mean energy of the middle 80% of its filled states, over all its element's atoms, and its marks are the means around their 10% and 90% points. Its count includes its share of the bonds, so a formally empty shell has one too.", "Energies are from the valence-band top, and states are counted down to −17 eV. A shell may have gaps between its marks, so its centre is a mean and needn't be a level. Weight in a distant band can pull a mark far out, and the centre too.", "The shares of the highest filled and the lowest empty state are means over any states that are degenerate with them. Those within 0.3 eV can differ, since a flatter band nearby can outweigh that state.", "The rest of the states lies in shells that aren't named, such as most elements' outer s, or in no orbital, as between the atoms. Most metals' empty p shells aren't projected on, so their neighbours' counts and shares take in part of that weight.", "The empty d shell of Ba is projected on for the shares, and not for the counts.", "The d shell of Ba is wide enough to take in part of the neighbours' states, so its weight in the filled states can be too high.", "These states are calculated without spin–orbit coupling, which would split Ba 5p and Sb 5p.", "The remaining notes are on the crystal's structure and ground state.", "Nearly all the compounds of Fr from which the hull is built are copies of like elements' compounds, so a missing competing phase is likelier than usual.", "The gap in r²SCAN+rVV10 is typically 20 to 30% too narrow, by our tests."], "structure": {"cell": {"a": 7.105, "b": 7.119, "c": 9.741, "beta": 108.53}, "sites": [["Fr", "2e", 0.2066, 0.25, 0.4274], ["Ba", "2e", 0.2685, 0.25, 0.9544], ["Sb", "2e", 0.6961, 0.25, 0.8077], ["S", "2e", 0.879, 0.25, 0.0554], ["S", "2e", 0.9012, 0.25, 0.6634], ["S", "4f", 0.5152, 0.0097, 0.2333]], "relaxed_in": "r²SCAN+rVV10", "starting_structure": "a guess, made by putting other elements into another crystal's structure, with its cell estimated from like compounds, by learned potentials and a fit to DFT's volumes"}, "values": {"filled_shells": {"Ba 5p": {"electrons_per_atom": 6.0, "centre_eV": -11.68, "lower_mark_eV": -12.4, "upper_mark_eV": -11.0}, "Sb 5s": {"electrons_per_atom": 1.3, "centre_eV": -10.42, "lower_mark_eV": -13.7, "upper_mark_eV": -7.0}, "Sb 5p": {"electrons_per_atom": 2.6, "centre_eV": null, "lower_mark_eV": null, "upper_mark_eV": -3.1}, "S 3p": {"electrons_per_atom": 4.9, "centre_eV": -1.38, "lower_mark_eV": -4.2, "upper_mark_eV": -0.4}}, "shares_within_0.3_eV_of_the_valence_band_top_percent": {"S 3p": 95, "Ba 5d": 2, "the rest": 3}, "shares_within_0.3_eV_of_the_conduction_band_bottom_percent": {"S 3p": 55, "Sb 5s": 28, "Ba 5d": 3, "the rest": 14}, "shares_of_the_highest_filled_state_percent": {"S 3p": 95, "Ba 5d": 1, "the rest": 3}, "shares_of_the_lowest_empty_state_percent": {"S 3p": 49, "Sb 5s": 22, "Ba 5d": 1, "the rest": 28}}, "ground_state": {"method": "r²SCAN+rVV10", "program": "our DFT code", "energy_above_hull_meV_per_atom": 0, "magnetic_order": "none"}, "notes_on_the_results": {"notes": ["Part of Sb 5p lies far down, among the s bands, which pull its lower mark down to −12.0 eV, and can pull its centre too, which comes out at −5.67 eV, so neither is given as a value.", "The highest energy at which Ba 5p holds most of the states is −11.57 eV, with no empty range between that and the next filled states."]}, "run_times": {"this_property": ["Our DFT code, r²SCAN+rVV10 single point with density of states, 2 runs (14 atoms, 48 k-points, 432-point k-mesh for the density of states): 73 to 82 s each on 16 vCPUs (Intel Xeon).", "Of these, the runs added for the analysis of the shells (methods run: r²SCAN+rVV10) used 22 vCPU-minutes.", "Of these, the runs added for the analysis of the band edges (methods run: r²SCAN+rVV10) used 19 vCPU-minutes.", "A calculation may also rest on runs that weren't added for it."]}}